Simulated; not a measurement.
{"formula": "Ca5Si2As6", "space_group": "Pbam", "property": "Bader charges", "method": {"name": "r²SCAN, with Bader's analysis of the density", "program": "our DFT code", "known_error": "In our tests on over 100 crystals, our DFT code's and VASP's mean charges of an element differed by 0.01 e in the median, and by about 0.3 e at most, in perchlorates, where our DFT code's match a calculation with all the electrons."}, "notes": ["Sites are numbered by element in the order of the structure's list, and are given only where an element's atoms differ by 0.05 e or more.", "A Bader charge is not an oxidation state: in a salt it's usually smaller, and in an alloy it also counts how the atoms share the space.", "Our own script averages the atoms' charges, and gives any maximum of the density on a bond between two like atoms of a non-metal or metalloid to those atoms."], "caution": "The crystal's structure or ground state is in some doubt; see the notes after the results.", "values": {"mean_charges_e": {"Ca": 1.43, "Si": 0.91, "As": -1.49}, "charges_of_unlike_sites_e": {"As1": -1.21, "As2": -1.62, "As3": -1.66}, "mean_basin_volumes_Å3": {"Ca": 14.1, "Si": 15.2, "As": 34.6}}, "structure": {"cell": {"a": 11.643, "b": 13.395, "c": 3.961}, "sites": [["Ca", "2a", 0, 0, 0], ["Ca", "4g", 0.1218, 0.2362, 0], ["Ca", "4g", 0.126, 0.5666, 0], ["Si", "4h", 0.22, 0.8981, 0.5], ["As", "4g", 0.1377, 0.8117, 0], ["As", "4h", 0.0794, 0.3897, 0.5], ["As", "4h", 0.1749, 0.0711, 0.5]], "relaxed_in": "r²SCAN", "starting_structure": "a guess, made by putting other elements into another crystal's structure, and relaxing or resizing it with learned potentials"}, "ground_state": {"method": "r²SCAN", "program": "our DFT code", "energy_above_hull_meV_per_atom": 26, "magnetic_order": "none"}, "notes_on_the_results": {"notes": ["The remaining notes are on the crystal's structure and ground state.", "In r²SCAN, a gap as narrow as this crystal's is often half the real one, or less."]}, "run_times": {"this_property": ["Our DFT code, r²SCAN single point with Bader charges (26 atoms, 84 k-points): 25 s on 16 vCPUs (AMD EPYC)."]}}